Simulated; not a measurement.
{"series": "Paramagnetic pairs with Ti on a site of Hf in hafnon, HfSiO₄, at the charge +2", "what_changes": "its partner (a small v is a vacancy)", "about": "These values are gathered from the members' own records, and the series may have further members that aren't given here. A pair of members is compared in the methods that have both. The methods disagree on it if two put it in opposite orders, each by more than any stated margin, and it's otherwise too close to tell if one is within that margin. Signs are counted likewise. A percentage is null where the mean size is within the margin. Agreement between methods doesn't show that they're right.", "quantities": [{"quantity": "the principal hyperfine coupling of ¹⁷⁷Hf, for the shell and along the axis where it's largest in HSE06, in MHz", "methods_and_checks": ["These are calculated by DFT in VASP, in HSE06, a dielectric-dependent PBE0, r²SCAN and PBEsol, all at HSE06's static structure, with no spin–orbit coupling. Even in the hybrids, a small isotropic part can be off by tens of per cent or more for that reason, as each record's tests on radicals show. Each cell has one k-point. For the same spin density a coupling goes as 1/S. Against measured couplings, HSE06's median error in size was 7% for nuclei other than transition-metal guests' own, which passed our check, and 39% for those, which missed it: d³ and d⁵ ions were too small, and the d⁷ and d⁸ ions of Co, Ni and Cu too large."], "members": [{"member": "Al_Si, S = 3/2", "note": "the PAW file's error in its metal's a is large", "HSE06": -6.47, "DD-PBE0": -6.6, "r²SCAN": -6.1, "PBEsol": -4.93}, {"member": "La_Hf, S = 3/2", "HSE06": -6.41, "DD-PBE0": -6.57, "r²SCAN": -5.74, "PBEsol": -4.51}], "agreement": {"margin": 1.0, "all methods": {"on_each_member's_sign": {"agree": 2, "disagree": 0}, "on_each_pair's_order": {"agree": 0, "disagree": 0, "too_close_to_tell": 1}}, "DD-PBE0 against HSE06": {"on_each_member's_sign": {"agree": 2, "disagree": 0}, "on_each_pair's_order": {"agree": 0, "disagree": 0, "too_close_to_tell": 1}, "mean_difference": -0.145, "mean_absolute_difference_as_percent_of_the_mean_size": 2.3, "mean_absolute_difference_in_changes_between_members_as_percent_of_their_mean_size": null}, "r²SCAN against HSE06": {"on_each_member's_sign": {"agree": 2, "disagree": 0}, "on_each_pair's_order": {"agree": 0, "disagree": 0, "too_close_to_tell": 1}, "mean_difference": 0.52, "mean_absolute_difference_as_percent_of_the_mean_size": 8.1, "mean_absolute_difference_in_changes_between_members_as_percent_of_their_mean_size": null}, "PBEsol against HSE06": {"on_each_member's_sign": {"agree": 2, "disagree": 0}, "on_each_pair's_order": {"agree": 0, "disagree": 0, "too_close_to_tell": 1}, "mean_difference": 1.72, "mean_absolute_difference_as_percent_of_the_mean_size": 26.7, "mean_absolute_difference_in_changes_between_members_as_percent_of_their_mean_size": null}}}, {"quantity": "the principal hyperfine coupling of ¹⁷O, for the shell and along the axis where it's largest in HSE06, in MHz", "methods_and_checks": ["These are calculated by DFT in VASP, in HSE06, a dielectric-dependent PBE0, r²SCAN and PBEsol, all at HSE06's static structure, with no spin–orbit coupling. Even in the hybrids, a small isotropic part can be off by tens of per cent or more for that reason, as each record's tests on radicals show. Each cell has one k-point. For the same spin density a coupling goes as 1/S. Against measured couplings, HSE06's median error in size was 7% for nuclei other than transition-metal guests' own, which passed our check, and 39% for those, which missed it: d³ and d⁵ ions were too small, and the d⁷ and d⁸ ions of Co, Ni and Cu too large."], "members": [{"member": "Al_Si, S = 3/2", "note": "the PAW file's error in its metal's a is large", "HSE06": -99.9, "DD-PBE0": -102.0, "r²SCAN": -98.8, "PBEsol": -55.7}, {"member": "La_Hf, S = 3/2", "HSE06": -86.8, "DD-PBE0": -88.2, "r²SCAN": -90.2, "PBEsol": -64.1}], "agreement": {"margin": 1.0, "all methods": {"on_each_member's_sign": {"agree": 2, "disagree": 0}, "on_each_pair's_order": {"agree": 0, "disagree": 1}}, "DD-PBE0 against HSE06": {"on_each_member's_sign": {"agree": 2, "disagree": 0}, "on_each_pair's_order": {"agree": 1, "disagree": 0}, "mean_difference": -1.75, "mean_absolute_difference_as_percent_of_the_mean_size": 1.9, "mean_absolute_difference_in_changes_between_members_as_percent_of_their_mean_size": 5.3}, "r²SCAN against HSE06": {"on_each_member's_sign": {"agree": 2, "disagree": 0}, "on_each_pair's_order": {"agree": 1, "disagree": 0}, "mean_difference": -1.15, "mean_absolute_difference_as_percent_of_the_mean_size": 2.4, "mean_absolute_difference_in_changes_between_members_as_percent_of_their_mean_size": 34.4}, "PBEsol against HSE06": {"on_each_member's_sign": {"agree": 2, "disagree": 0}, "on_each_pair's_order": {"agree": 0, "disagree": 1}, "mean_difference": 33.5, "mean_absolute_difference_as_percent_of_the_mean_size": 35.8, "mean_absolute_difference_in_changes_between_members_as_percent_of_their_mean_size": 164.1}}}, {"quantity": "the principal hyperfine coupling of ²⁹Si, for the shell and along the axis where it's largest in HSE06, in MHz", "methods_and_checks": ["These are calculated by DFT in VASP, in HSE06, a dielectric-dependent PBE0, r²SCAN and PBEsol, all at HSE06's static structure, with no spin–orbit coupling. Even in the hybrids, a small isotropic part can be off by tens of per cent or more for that reason, as each record's tests on radicals show. Each cell has one k-point. For the same spin density a coupling goes as 1/S. Against measured couplings, HSE06's median error in size was 7% for nuclei other than transition-metal guests' own, which passed our check, and 39% for those, which missed it: d³ and d⁵ ions were too small, and the d⁷ and d⁸ ions of Co, Ni and Cu too large."], "members": [{"member": "Al_Si, S = 3/2", "note": "the PAW file's error in its metal's a is large", "HSE06": 12.8, "DD-PBE0": 12.9, "r²SCAN": 13.1, "PBEsol": 10.6}, {"member": "La_Hf, S = 3/2", "HSE06": 11.6, "DD-PBE0": 11.7, "r²SCAN": 12.1, "PBEsol": 9.67}], "agreement": {"margin": 1.0, "all methods": {"on_each_member's_sign": {"agree": 2, "disagree": 0}, "on_each_pair's_order": {"agree": 0, "disagree": 0, "too_close_to_tell": 1}}, "DD-PBE0 against HSE06": {"on_each_member's_sign": {"agree": 2, "disagree": 0}, "on_each_pair's_order": {"agree": 1, "disagree": 0}, "mean_difference": 0.1, "mean_absolute_difference_as_percent_of_the_mean_size": 0.8, "mean_absolute_difference_in_changes_between_members_as_percent_of_their_mean_size": 0.0}, "r²SCAN against HSE06": {"on_each_member's_sign": {"agree": 2, "disagree": 0}, "on_each_pair's_order": {"agree": 0, "disagree": 0, "too_close_to_tell": 1}, "mean_difference": 0.4, "mean_absolute_difference_as_percent_of_the_mean_size": 3.3, "mean_absolute_difference_in_changes_between_members_as_percent_of_their_mean_size": 16.7}, "PBEsol against HSE06": {"on_each_member's_sign": {"agree": 2, "disagree": 0}, "on_each_pair's_order": {"agree": 0, "disagree": 0, "too_close_to_tell": 1}, "mean_difference": -2.07, "mean_absolute_difference_as_percent_of_the_mean_size": 16.9, "mean_absolute_difference_in_changes_between_members_as_percent_of_their_mean_size": 22.5}}}]}